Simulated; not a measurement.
{"material": "P-4m2 Ga₂AsP(112) [zincblende (110)] on F-43m BP(110)", "family": "junctions of semiconductors and insulators", "design": {"substrate": "BP", "film": "Ga2AsP", "fit": 1}, "method": "One abrupt interface between two stoichiometric slabs in vacuum, at 0 K, with the film strained to the substrate. Indices are on the axes of each space group's standard setting. Each crystal was relaxed beforehand in r²SCAN+rVV10 in VASP. The learned potential PET-MAD ranked its faces and endings, and with D3 chose the arrangement, and but for magnetic metals and some other magnets set the film's thinning and inner displacements and each slab's far face, which DFT holds as they are. r²SCAN+rVV10 in our DFT code (PAW, 480 eV, dipole correction) relaxed up to 6 Å on each side of the interface, and the same atoms of each slab alone, for up to three pairs of endings. The values are those of the pair with the highest work of separation less the cost of its two cuts, which is the potential's less what the bare slabs gain in DFT. Band edges are those of the unstrained bulk crystals in HSE06, plus any spin–orbit shift from r²SCAN in VASP, lined up by the atoms' potentials in each slab's middle, and followed to the interface along any field there.", "check_against_measurements": {"summary": "The valence offsets were compared with published measurements on 103 pairs, whatever face was measured, and the conduction offsets on 40, many of them derived from measured gaps. They were 0.91 and 0.93 eV off (root mean square). Half of the valence offsets were within 0.38 eV, but 19 missed by over 1 eV, and the worst by 3.9 eV. Sorted afterwards, those with a face that is said to be made neutral by a partly filled plane, or with a warning of a field, did no better than predicting no change, and those with a gap of over 6 eV were about 1.2 eV off. The work and the dipole are unchecked. About a fifth of the library was added after this comparison: most of its magnets, ordered alloys and semimetals, every crystal of over 24 atoms, and those with Pr, Nd or a noble gas.", "properties": {"valence offset": {"bar": "missed, with a mean error in a change of 0.92 eV, against a bar of 0.35 and 1.76 for predicting no change", "least_change_taken_as_resolved": "0.95 eV"}, "conduction offset": {"bar": "missed, with a mean error in a change of 0.70 eV, against a bar of 0.35 and 1.42 for predicting no change", "least_change_taken_as_resolved": "0.95 eV"}}}, "known_limit": "Our DFT code often warns that a k-mesh, which is shifted off Γ, lacks the crystal's symmetry. For 107 bulk crystals with that warning, the HSE06 gaps were within 0.1 eV of VASP's. Its effect on the slabs is untested.", "warnings": ["Ga₂AsP is a small ordered cell, which stands for a crystal whose mixed atoms are usually disordered. Its gap and band edges may differ from a random one's by a few tenths of an eV.", "Nothing tests how far the two crystals would react in time, or whether this interface could be grown. Other faces, endings or oxygen contents can give very different values."], "caution": "Some of these results are doubtful; see the notes after them.", "substrate": {"formula": "BP", "space_group": "F-43m", "lattice_lengths_A": [4.527, 4.527, 4.527], "face": "(110)", "cells_in_the_ending": 1, "outer_planes_before_relaxing": "BP, BP at 1.6 Å", "on_the_relaxed_bare_face": "each element's outermost atom lies at a depth of 0.0 Å for P and 0.5 Å for B", "hse06_gap_eV": 1.95, "r2scan_rvv10_gap_without_spin_orbit_coupling_eV": 1.38, "spin_orbit_coupling_included": false, "bare_ionisation_energy_eV": 6.09, "bare_electron_affinity_eV": 4.14}, "film": {"formula": "Ga2AsP", "space_group": "P-4m2", "lattice_lengths_A": [3.912, 3.912, 5.561], "face": "(112)", "cells_in_the_ending": 1, "outer_planes_before_relaxing": "Ga₂AsP, Ga₂AsP at 2.0 Å", "on_the_relaxed_bare_face": "each element's outermost atom lies at a depth of 0.0 Å for As, 0.1 Å for P and 0.7 Å for Ga", "note": "The lattice lengths are the unstrained crystal's, and the bare levels the strained film's.", "hse06_gap_eV": 1.76, "r2scan_rvv10_gap_without_spin_orbit_coupling_eV": 1.45, "spin_orbit_coupling_included": true, "bare_ionisation_energy_eV": 5.39, "bare_electron_affinity_eV": 3.63}, "fit": "1 cell of Ga₂AsP(112) on 3 of BP(110), with [1-10] along [1-1-2], in 43.5 Å² and 132 atoms; the film is strained by +0.2% and −0.1% in the plane and +0.1% along its normal", "values": {"valence_offset_eV": -0.03, "conduction_offset_eV": -0.22, "work_of_separation_J_per_m2": 1.46, "shortest_distance_across_A": 2.04, "interface_dipole_eV": -0.73, "alignment": "between types I and II, as the two valence edges are nearly level"}, "standard_errors": {}, "definitions": {"valence_offset_eV": "The film's valence edge less the substrate's.", "conduction_offset_eV": "The film's conduction edge less the substrate's.", "work_of_separation_J_per_m2": "The energy to part the interface into two relaxed slabs, with the film still strained.", "shortest_distance_across_A": "The shortest distance between an atom of the substrate and one of the film.", "interface_dipole_eV": "How far joining raises the film's levels against the substrate's, from where a common vacuum level puts them."}, "search": ["the learned potential PET-MAD, with D3's dispersion, relaxed 32 placings, and has a work of separation of 1.45 J/m² for this one", "BP ends, before relaxing and in one cell of its face, in BP, BP at 1.6 Å", "Ga₂AsP ends, before relaxing and in one cell of its face, in Ga₂AsP, Ga₂AsP at 2.0 Å", "Ga₂AsP's indices are on its ordered cell's axes, and its (112) is the (110) face of its parent zincblende"], "other_endings": [], "bonding": "shortest distance across 2.04 Å (Ga–B, the film's atom first); contacts within 1.17 times their covalent radii and 0.7 Å of both atoms' shortest: Ga–B 4.6 per nm² at 2.04–2.18 Å, P–B 2.3 per nm² at 2.09 Å, As–P 2.3 per nm² at 2.27 Å, P–P 2.3 per nm² at 2.39 Å, Ga–P 2.3 per nm² at 2.46 Å", "structure": {"cell_A": [[3.201, 4.527, 0.0], [-6.402, 4.527, 0.0], [0.0, 0.0, 57.6]], "symbols": "B P B P B P B P B P B P B P B P B P B P B P B P B P B P B P B P B P B P B P B P B P B P B P B P B P B P B P B P B P B P B P B P B P B P B P B P B P B P B P B P B P B P Ga As P Ga Ga As P Ga Ga As P Ga Ga As P Ga Ga As P Ga Ga As P Ga Ga As P Ga Ga As P Ga Ga As P Ga Ga As P Ga Ga As P Ga Ga As P Ga", "substrate_atoms": 84, "positions_from_the_learned_potential_A": [[-1.6, 6.56, 7.03], [-3.2, 5.61, 6.56], [-3.2, 4.53, 8.27], [-4.8, 3.43, 8.3], [-1.6, 6.79, 9.91], [-3.2, 5.66, 9.89], [-3.2, 4.53, 11.5], [-1.6, 7.92, 11.5], [-1.6, 6.79, 13.1], [-3.2, 5.66, 13.1], [-3.2, 4.53, 14.7], [-4.8, 3.4, 14.7], [-1.6, 6.79, 16.3], [-3.2, 5.66, 16.3], [-3.2, 4.53, 17.9], [-4.8, 3.4, 17.9], [-1.6, 6.79, 19.5], [-3.2, 5.66, 19.5], [-3.2, 4.53, 21.1], [-4.8, 3.4, 21.1], [-1.6, 6.78, 22.69], [-3.21, 5.65, 22.71], [-3.22, 4.52, 24.31], [-1.62, 7.91, 24.29], [-1.64, 6.76, 25.86], [-3.23, 5.61, 25.96], [-3.2, 4.34, 27.47], [-1.58, 7.83, 27.5], [-4.8, 6.56, 7.03], [0.0, 1.09, 6.56], [0.0, 0.0, 8.27], [1.6, 3.43, 8.3], [-4.8, 6.79, 9.91], [0.0, 1.13, 9.89], [0.0, 0.0, 11.5], [1.6, 3.4, 11.5], [1.6, 2.26, 13.1], [-0.0, 1.13, 13.1], [0.0, 0.0, 14.7], [1.6, 3.4, 14.7], [1.6, 2.26, 16.3], [-0.0, 1.13, 16.3], [0.0, 0.0, 17.9], [1.6, 3.4, 17.9], [1.6, 2.26, 19.5], [-0.0, 1.13, 19.5], [0.0, 0.0, 21.1], [1.6, 3.4, 21.1], [-4.8, 6.79, 22.71], [0.0, 1.14, 22.7], [-6.38, 4.54, 24.29], [1.62, 3.41, 24.32], [1.6, 2.3, 25.96], [0.05, 1.13, 25.89], [0.02, 0.08, 27.54], [1.59, 3.63, 27.52], [-1.6, 2.03, 7.03], [0.0, 5.61, 6.56], [0.0, 4.53, 8.27], [-1.6, 3.43, 8.3], [-1.6, 2.26, 9.91], [0.0, 5.66, 9.89], [-0.0, 4.53, 11.5], [-1.6, 3.4, 11.5], [-1.6, 2.26, 13.1], [-0.0, 5.66, 13.1], [-0.0, 4.53, 14.7], [-1.6, 3.4, 14.7], [-1.6, 2.26, 16.3], [-0.0, 5.66, 16.3], [-0.0, 4.53, 17.9], [-1.6, 3.4, 17.9], [-1.6, 2.26, 19.5], [-0.0, 5.66, 19.5], [-0.0, 4.53, 21.1], [-1.6, 3.4, 21.1], [-1.6, 2.26, 22.69], [0.0, 5.66, 22.7], [-0.0, 4.52, 24.29], [-1.6, 3.39, 24.29], [-1.57, 2.24, 25.86], [-0.02, 5.69, 25.85], [-0.15, 4.67, 27.5], [-1.56, 3.32, 27.47], [-0.02, 6.64, 50.37], [-4.21, 4.2, 51.04], [-0.98, 1.87, 50.92], [-3.3, 8.86, 50.33], [-0.25, 2.89, 48.9], [-1.1, 5.16, 48.82], [-4.29, 7.42, 48.78], [-3.54, 5.17, 48.87], [-3.46, 8.56, 46.86], [-1.08, 1.8, 46.86], [-4.28, 4.04, 46.87], [-0.32, 6.32, 46.81], [-3.48, 5.14, 44.93], [-4.29, 7.43, 44.89], [-1.1, 5.16, 44.9], [-0.32, 2.92, 44.85], [-0.29, 6.28, 42.97], [-4.3, 4.04, 42.92], [-1.11, 1.77, 42.93], [-3.53, 8.58, 42.89], [-0.3, 2.89, 41.0], [-1.11, 5.18, 40.96], [-4.32, 7.44, 40.97], [-3.53, 5.19, 40.93], [-3.51, 8.55, 39.04], [-1.12, 1.79, 39.0], [-4.33, 4.05, 39.01], [-0.34, 6.33, 38.96], [-3.51, 5.16, 37.08], [-4.32, 7.45, 37.04], [-1.14, 5.18, 37.04], [-0.35, 2.94, 37.0], [-0.32, 6.3, 35.12], [-4.33, 4.06, 35.07], [-1.14, 1.79, 35.08], [2.84, 4.08, 35.04], [-0.29, 2.93, 33.16], [-1.15, 5.21, 33.06], [-4.33, 7.42, 33.17], [-3.56, 5.2, 33.11], [-3.53, 8.57, 31.3], [-1.18, 1.75, 31.21], [-4.31, 4.16, 31.15], [-0.34, 6.49, 31.13], [-3.26, 5.29, 29.27], [1.74, 2.69, 29.56], [-0.98, 6.03, 28.88], [-0.43, 1.69, 28.92]], "relaxed_positions_A": [[-1.6, 6.56, 7.03], [-3.2, 5.61, 6.56], [-3.2, 4.53, 8.27], [-4.8, 3.43, 8.3], [-1.6, 6.79, 9.91], [-3.2, 5.66, 9.89], [-3.2, 4.53, 11.5], [-1.6, 7.92, 11.5], [-1.6, 6.79, 13.1], [-3.2, 5.66, 13.1], [-3.2, 4.53, 14.7], [-4.8, 3.4, 14.7], [-1.6, 6.79, 16.3], [-3.2, 5.66, 16.3], [-3.2, 4.53, 17.9], [-4.8, 3.4, 17.9], [-1.6, 6.79, 19.5], [-3.2, 5.66, 19.5], [-3.2, 4.53, 21.1], [-4.8, 3.4, 21.1], [-1.61, 6.78, 22.7], [-3.21, 5.65, 22.71], [-3.22, 4.52, 24.32], [-1.62, 7.91, 24.3], [-1.65, 6.76, 25.88], [-3.23, 5.62, 25.96], [-3.21, 4.35, 27.47], [-1.58, 7.84, 27.5], [-4.8, 6.56, 7.03], [0.0, 1.09, 6.56], [0.0, 0.0, 8.27], [1.6, 3.43, 8.3], [-4.8, 6.79, 9.91], [0.0, 1.13, 9.89], [0.0, 0.0, 11.5], [1.6, 3.4, 11.5], [1.6, 2.26, 13.1], [0.0, 1.13, 13.1], [0.0, 0.0, 14.7], [1.6, 3.4, 14.7], [1.6, 2.26, 16.3], [0.0, 1.13, 16.3], [0.0, 0.0, 17.9], [1.6, 3.4, 17.9], [1.6, 2.26, 19.5], [0.0, 1.13, 19.5], [0.0, 0.0, 21.1], [1.6, 3.4, 21.1], [-4.8, 6.79, 22.72], [-0.0, 1.14, 22.7], [-6.39, 4.54, 24.3], [1.61, 3.41, 24.33], [1.6, 2.31, 25.97], [0.05, 1.14, 25.9], [0.02, 0.09, 27.56], [1.59, 3.64, 27.52], [-1.6, 2.03, 7.03], [0.0, 5.61, 6.56], [0.0, 4.53, 8.27], [-1.6, 3.43, 8.3], [-1.6, 2.26, 9.91], [0.0, 5.66, 9.89], [0.0, 4.53, 11.5], [-1.6, 3.4, 11.5], [-1.6, 2.26, 13.1], [0.0, 5.66, 13.1], [0.0, 4.53, 14.7], [-1.6, 3.4, 14.7], [-1.6, 2.26, 16.3], [0.0, 5.66, 16.3], [0.0, 4.53, 17.9], [-1.6, 3.4, 17.9], [-1.6, 2.26, 19.5], [0.0, 5.66, 19.5], [0.0, 4.53, 21.1], [-1.6, 3.4, 21.1], [-1.6, 2.27, 22.7], [0.0, 5.66, 22.7], [-0.0, 4.53, 24.3], [-1.6, 3.39, 24.3], [-1.57, 2.24, 25.87], [-0.02, 5.69, 25.87], [-0.14, 4.68, 27.52], [-1.55, 3.32, 27.49], [0.01, 6.62, 50.4], [-4.18, 4.18, 51.08], [-0.95, 1.85, 50.96], [-3.28, 8.83, 50.37], [-0.23, 2.86, 48.94], [-1.08, 5.14, 48.85], [-4.26, 7.4, 48.81], [-3.52, 5.15, 48.9], [-3.44, 8.54, 46.89], [-1.06, 1.78, 46.89], [-4.26, 4.02, 46.91], [-0.3, 6.29, 46.84], [-3.46, 5.12, 44.96], [-4.27, 7.41, 44.92], [-1.08, 5.14, 44.93], [-0.29, 2.9, 44.89], [-0.27, 6.25, 43.0], [-4.28, 4.02, 42.96], [-1.09, 1.75, 42.97], [-3.5, 8.56, 42.92], [-0.27, 2.86, 41.04], [-1.08, 5.15, 41.0], [-4.3, 7.41, 41.0], [-3.51, 5.17, 40.96], [-3.48, 8.53, 39.07], [-1.09, 1.76, 39.03], [-4.31, 4.02, 39.04], [-0.32, 6.31, 39.0], [-3.49, 5.14, 37.11], [-4.3, 7.43, 37.07], [-1.11, 5.16, 37.08], [-0.33, 2.92, 37.03], [-0.3, 6.28, 35.15], [-4.31, 4.04, 35.11], [-1.12, 1.77, 35.11], [2.87, 4.06, 35.07], [-0.27, 2.91, 33.18], [-1.13, 5.18, 33.1], [-4.3, 7.4, 33.2], [-3.55, 5.18, 33.14], [-3.51, 8.53, 31.3], [-1.17, 1.71, 31.27], [-4.29, 4.14, 31.17], [-0.33, 6.47, 31.17], [-3.22, 5.29, 29.28], [1.74, 2.66, 29.57], [-0.93, 6.02, 28.91], [-0.45, 1.68, 28.96]], "largest_force_eV_per_A": 0.016}, "notes_on_the_results": {"warnings": ["The joined cell has rearranged, moving an atom of Ga in Ga₂AsP by 1.3 Å, and another search could end elsewhere."]}, "run_times": ["structure search with the learned potential PET-MAD and D3 (132 atoms): 287 s on 16 vCPUs (AMD EPYC).", "r²SCAN+rVV10 potentials and edges of a bulk crystal in our DFT code, 2 runs (2 to 4 atoms): 6 to 7 s each on 16 vCPUs (Intel Xeon).", "HSE06 band edges of a bulk crystal in our DFT code, 2 runs (2 to 4 atoms): 6 to 7 s each on 16 vCPUs (AMD EPYC, Intel Xeon).", "r²SCAN+rVV10 relaxation of a slab in our DFT code, 3 runs (48 to 132 atoms): 53 to 354 s each on 16 vCPUs (Intel Xeon).", "r²SCAN+rVV10 single point of a slab in our DFT code, 3 runs (48 to 132 atoms): 45 to 196 s each on 16 vCPUs (Intel Xeon)."]}